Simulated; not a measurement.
{"film": "amorphous In–Zn oxide (In:Zn = 1:2)", "defect": "two H in an oxygen vacancy", "series": "Pairs of H in oxygen vacancies in amorphous In–Zn oxide (In:Zn = 1:2), from site to site", "method": "Plane-wave PAW DFT in our DFT code, at the one k-point (¼, ¼, ¼) and at the film's own fixed lattice. r²SCAN found the structures, with the middle of a smooth cutoff at 330 eV in the searches and then at 540 eV. HSE06, DD-PBE0 and HISS are single points at those structures, at 510 eV. DD-PBE0 has 1/ε∞ = 0.249 of exact exchange, by the film's calculated ε∞, and HISS is a double range-separated hybrid. An even number of electrons was relaxed without spin, and then tested for a lower magnetic state in r²SCAN, but in the hybrids only at saddles with a narrow gap. \"HSE06, relaxed\" is no single point, but has each structure converged again in HSE06. At each charge DFT relaxed starting structures about the site, and for a full shell that stayed there a learned potential proposed more. The lowest form at the site was taken, which needn't be the lowest in the cell. Where hops were searched, it then settled, step by step, into any lower minimum that it reaches with its electrons kept, either over less than 0.2 eV or, if that minimum is no hop away, by a way no higher than its lowest hop. Values are for the settled form unless they say otherwise. At charge 0 only forms with both H on metals were searched, and others may lie lower. At +2, which was searched less widely, the pair is H₂, or one H on metal with a hydroxyl near it. A hop moves an O or H by over 1.5 Å to another site, or changes what an H is bonded to. It keeps any trapped electrons at every minimum and saddle on its way, and in r²SCAN has a barrier back of at least 0.15 eV. Its barrier is r²SCAN's highest saddle over the start, with no zero-point energy or correction for images. Where it has several, those within 0.1 eV of that one were tested too, and some lower ones, as where its prefactor is large. Its rate adds the waiting time over any of them that lengthens the wait by a quarter or more in some method. An untested one may still be the slowest. A rate is along that one way, and counts no time in any minimum but the start. A hop's end may fall further. A single hop may be undone, so these aren't the activation energies of diffusion. Climbing-image nudged elastic bands (NEBs) ran towards the likeliest neighbouring minima. A saddle was sought at each hump, and any that converged was relaxed down both sides, until saddles, or NEBs with no hump, joined the two ends, or a few rounds had run. The lowest hops found are given, with each sort of end in turn. Rates are from harmonic transition-state theory with quantum modes and no thermal expansion, times Skodje and Truhlar's tunnelling factor for a parabolic barrier. A prefactor is one saddle's rate divided by exp(−barrier/kT), so it includes the zero-point energy, which the barrier leaves out. Every method's rate has r²SCAN's prefactor, in which any other mode within 15 cm⁻¹ of zero counts as 15. The modes are the whole cell's, at the lower cutoff. Structures and charges are r²SCAN's. In, Ga and Zn count as bonded to O within 2.65, 2.35 and 2.5 Å, and to H within 2.45, 2.2 and 2.25. A bond to O is broken or made if it passes that by 0.15 Å on both sides. Coordinates are in Å from the O, the vacant site, the H or the middle of two H.", "film's_making": "The film is modelled by 7 cubic, periodic and stoichiometric cells of 156 atoms, with no surface and no hydrogen of their own. A learned potential cooled each from a melt, at 10 K/ps from 1,900 to 700 K, at no pressure. 1 more of this film's cells was dropped for beginning to crystallise. r²SCAN relaxed the cells to zero pressure, though a cube keeps a shear stress of about 1 GPa, and aged them: it put a vacancy (neutral, and +2) or a proton at each O, or a hydride beside each metal atom, relaxed, undid that and relaxed again, and kept any form that was over 0.04 eV lower with no O–O or metal–metal bond. A wider search can still find lower ones. A sputtered or ALD film isn't made so, and its structure may differ.", "known_errors": "At 34 sites r²SCAN's search was repeated with twice the effort and another seed. Of their 50 lowest barriers, 37 stayed within 0.05 eV. The rest moved by a median of 24%, and three several-fold, mostly as the defect began in another form. At the full cutoff and with opposite finite differences, 12 hops' r²SCAN prefactors moved by 0.08 of a decade (root mean square; 20%), but the harmonic approximation itself wasn't tested. Converged again in cells eight times as large, in r²SCAN at the lower cutoff, 61 barriers moved by 0.10 eV (root mean square; 12% of their mean), and most where the defect rearranges the film widely. Nine more had saddles whose filled level lay over r²SCAN's conduction edge or within 0.3 eV of it, and at least four of those ionised. Even with their electrons kept at the defect, the nine fell by 25% on average (17% in HSE06 at those structures), and two by over 75%. At the same structures, 31 r²SCAN barriers differed in VASP by 0.05 eV (root mean square; 6%). Against the RPA at the same structures, 36 barriers of defects with H were on average 12% lower in r²SCAN, and 7 to 8% in HSE06 and DD-PBE0, while HISS's scattered by 12%. For 24 of bare vacancies, the root mean square difference was 5% in HSE06 and DD-PBE0, 10% in r²SCAN and 14% in HISS.", "lab_check": "We found no measured barrier or rate that is known to be this defect's, so these values are unchecked. Models of films' anneals and transistors' drift that were built on like calculations have missed their tests against measurements.", "cell": {"atoms": "In24 Zn48 O84", "side_Å": 12.44, "film's_density_g/cm³": 6.17}, "site": "cell 3, site 97 (In2Zn2), an O that was chosen at random, apart from its cell's others, but its defect then led to a lower form of the cell, in which it needn't be a typical one", "charges": [{"charge": "0", "start": {"vacant_O_site_in_the_perfect_film": {"its_metals_(and_how_many_O_each_has)": "Zn at 2.07 Å (5 O), Zn at 2.12 Å (5 O), In at 2.12 Å (5 O), In at 2.23 Å (6 O)", "Bader_charge_e": -1.3, "electron's_potential_energy_over_the_mean_at_O_eV": 0.57}, "hydrogen_is": "two H on metals", "hydrogen": [{"nearest_O_Å": 2.609, "its_metals": "In at 1.87 Å (4 O), Zn at 1.93 Å (4 O)", "other_H_Å": 3.896, "Bader_charge_e": -0.46}, {"nearest_O_Å": 2.595, "its_metals": "Zn at 1.68 Å (4 O), Zn at 1.73 Å (3 O)", "other_H_Å": 3.896, "Bader_charge_e": -0.44}]}, "search": "61 relaxations at neighbouring places, 25 NEBs and 28 saddles", "ionising": "It can give electrons to the conduction band, as it becomes H₂. In r²SCAN the lowest such way found has its top 1.78 eV over the start. That is only an upper bound, and has no rate, since the band lies well over its true edge at this k-point.", "hops": [{"hop": "H moves among the metals", "saddles_on_the_way": 6, "at_the_highest": "a rearrangement on the way", "H_moves_Å": [2.91, 3.93], "film's_change": {"furthest_move": "O by 1.00 Å", "move_over_0.5_Å": "2 O and 1 Zn", "bonds_broken": "1 In–O and 1 Zn–O", "bonds_made": "3 Zn–O"}, "saddle": {"its_unstable_mode_moves_most": "H", "hydrogen": [{"nearest_O_Å": 2.579, "its_metals": "In at 1.94 Å (4 O), Zn at 1.94 Å (4 O)", "other_H_Å": 3.27, "Bader_charge_e": -0.49}, {"nearest_O_Å": 2.603, "its_metals": "Zn at 1.98 Å (4 O), In at 2.04 Å (4 O)", "other_H_Å": 3.27, "Bader_charge_e": -0.52}], "atoms_within_3.5_Å_of_the_moving_H_xyz": "H 0.00 0.00 0.00; Zn -1.45 -1.15 -0.70; In -0.96 1.80 0.03; Zn 1.26 0.60 -1.95; O -2.24 0.60 -1.18; Zn -0.58 -0.98 2.38; O 0.93 2.27 -1.07; O -0.20 -2.69 -0.86; O 1.34 -1.49 2.07; O -1.93 -1.81 1.16; In 2.86 -0.59 0.82; O 2.95 0.11 -1.22; Zn 1.03 -2.94 0.85; H -2.44 1.76 1.27; O -0.14 2.94 1.59; O 2.72 1.39 1.45", "imaginary_wavenumber_cm⁻¹": 153}, "end": {"hydrogen_is": "two H on metals", "hydrogen": [{"nearest_O_Å": 2.52, "its_metals": "Zn at 1.82 Å (4 O), In at 2.04 Å (4 O), Zn at 2.21 Å (4 O)", "other_H_Å": 2.909, "Bader_charge_e": -0.51}, {"nearest_O_Å": 2.626, "its_metals": "Zn at 1.84 Å (4 O), In at 1.90 Å (4 O)", "other_H_Å": 2.909, "Bader_charge_e": -0.48}]}, "end_over_the_start_eV": {"r²SCAN": 0.72, "HSE06": 0.71, "DD-PBE0": 0.71, "HISS": 0.79, "HSE06, relaxed": 0.71}, "barrier_eV": {"r²SCAN": 0.97, "HSE06": 0.96, "DD-PBE0": 0.96, "HISS": 1.12, "HSE06, relaxed": 0.97}, "barrier's_range_across_methods": {"eV": 0.15, "percent_of_their_mean": 16}, "zero-point_change_eV": -0.08, "other_saddles_that_slow_it": [{"over_r²SCAN's_highest_eV": {"r²SCAN": -0.05, "HSE06": -0.06, "DD-PBE0": -0.06, "HISS": -0.08}, "imaginary_wavenumber_cm⁻¹": 240, "zero-point_change_eV": -0.05, "prefactor_THz": {"100 °C": 150.0, "250 °C": 140.0, "400 °C": 140.0}}, {"over_r²SCAN's_highest_eV": {"r²SCAN": -0.12, "HSE06": -0.11, "DD-PBE0": -0.11, "HISS": -0.18}, "imaginary_wavenumber_cm⁻¹": 35, "zero-point_change_eV": -0.02, "prefactor_THz": {"100 °C": 42.0, "250 °C": 41.0, "400 °C": 40.0}}, {"over_r²SCAN's_highest_eV": {"r²SCAN": -0.24, "HSE06": -0.22, "DD-PBE0": -0.22, "HISS": -0.31}, "imaginary_wavenumber_cm⁻¹": 76, "zero-point_change_eV": -0.02, "prefactor_THz": {"100 °C": 41.0, "250 °C": 43.0, "400 °C": 44.0}}], "rates": {"100 °C": {"prefactor_THz": 910.0, "log10_of_the_rate_per_second": {"r²SCAN": 1.4, "HSE06": 1.5, "DD-PBE0": 1.5, "HISS": -0.3, "HSE06, relaxed": 1.5}, "range_in_decades": 1.9, "H's_rate_over_D's": 1.4}, "250 °C": {"prefactor_THz": 620.0, "log10_of_the_rate_per_second": {"r²SCAN": 4.9, "HSE06": 5.0, "DD-PBE0": 5.0, "HISS": 3.7, "HSE06, relaxed": 4.9}, "range_in_decades": 1.3, "H's_rate_over_D's": 1.2}, "400 °C": {"prefactor_THz": 520.0, "log10_of_the_rate_per_second": {"r²SCAN": 6.8, "HSE06": 6.9, "DD-PBE0": 6.9, "HISS": 5.9, "HSE06, relaxed": 6.8}, "range_in_decades": 0.9, "H's_rate_over_D's": 1.2}}, "notes": ["Its rates, and H's over D's (in r²SCAN), count the other saddles given too, while the barrier and the prefactor beside them are those of r²SCAN's highest alone. A height over it is from single points at both saddles, as the search left them, with spin tested only at a narrow gap. Relaxed HSE06 takes HSE06's."]}, {"hop": "H moves among the metals", "saddles_on_the_way": 1, "H_moves_Å": [3.22, 1.31], "film's_change": {"furthest_move": "O by 1.15 Å", "move_over_0.5_Å": "1 O", "bonds_broken": "1 In–O"}, "saddle": {"its_unstable_mode_moves_most": "H", "hydrogen": [{"nearest_O_Å": 2.706, "its_metals": "In at 1.84 Å (4 O)", "other_H_Å": 2.355, "Bader_charge_e": -0.46}, {"nearest_O_Å": 2.424, "its_metals": "Zn at 1.67 Å (3 O), Zn at 1.78 Å (4 O)", "other_H_Å": 2.355, "Bader_charge_e": -0.46}], "atoms_within_3.5_Å_of_the_moving_H_xyz": "H 0.00 0.00 0.00; In -0.09 1.09 1.47; H 0.49 -0.98 -2.09; Zn 0.46 0.80 -2.20; Zn -1.14 -1.24 -1.85; Zn -1.01 -1.96 1.38; O 1.89 1.77 0.79; O -1.28 -0.34 2.36; O -1.90 0.60 -1.99; O -0.96 2.81 0.54; O -1.77 -2.43 -0.42; Zn 2.98 0.78 -0.55; In -2.60 1.93 -0.52; O 0.69 2.72 -2.03", "imaginary_wavenumber_cm⁻¹": 124}, "end": {"hydrogen_is": "two H on metals", "hydrogen": [{"nearest_O_Å": 2.588, "its_metals": "Zn at 1.69 Å (4 O), In at 2.08 Å (4 O)", "other_H_Å": 2.511, "Bader_charge_e": -0.46}, {"nearest_O_Å": 2.533, "its_metals": "Zn at 1.74 Å (3 O), In at 2.01 Å (5 O)", "other_H_Å": 2.511, "Bader_charge_e": -0.46}]}, "end_over_the_start_eV": {"r²SCAN": 0.91, "HSE06": 0.9, "DD-PBE0": 0.9, "HISS": 1.01, "HSE06, relaxed": 0.9}, "barrier_eV": {"r²SCAN": 1.07, "HSE06": 1.03, "DD-PBE0": 1.04, "HISS": 1.16, "HSE06, relaxed": 1.03}, "barrier's_range_across_methods": {"eV": 0.13, "percent_of_their_mean": 12}, "zero-point_change_eV": -0.06, "rates": {"100 °C": {"prefactor_THz": 200.0, "log10_of_the_rate_per_second": {"r²SCAN": -0.2, "HSE06": 0.4, "DD-PBE0": 0.3, "HISS": -1.3, "HSE06, relaxed": 0.4}, "range_in_decades": 1.7, "H's_rate_over_D's": 1.2}, "250 °C": {"prefactor_THz": 170.0, "log10_of_the_rate_per_second": {"r²SCAN": 3.9, "HSE06": 4.3, "DD-PBE0": 4.2, "HISS": 3.1, "HSE06, relaxed": 4.3}, "range_in_decades": 1.2, "H's_rate_over_D's": 1.1}, "400 °C": {"prefactor_THz": 160.0, "log10_of_the_rate_per_second": {"r²SCAN": 6.2, "HSE06": 6.5, "DD-PBE0": 6.4, "HISS": 5.5, "HSE06, relaxed": 6.5}, "range_in_decades": 0.9, "H's_rate_over_D's": 1.1}}}, {"hop": "from two H on metals to one H on metal and a hydroxyl", "saddles_on_the_way": 2, "H_moves_Å": [0.06, 2.11], "film's_change": {"furthest_move": "Zn by 1.05 Å", "move_over_0.5_Å": "1 Zn", "bonds_broken": "1 Zn–O", "bonds_made": "1 Zn–O"}, "saddle": {"its_unstable_mode_moves_most": "H", "hydrogen": [{"nearest_O_Å": 2.631, "its_metals": "In at 1.88 Å (4 O), Zn at 1.90 Å (4 O)", "other_H_Å": 4.686, "Bader_charge_e": -0.46}, {"nearest_O_Å": 1.484, "its_metals": "Zn at 1.72 Å (3 O), Zn at 1.72 Å (4 O)", "other_H_Å": 4.686, "Bader_charge_e": -0.05}], "atoms_within_3.5_Å_of_the_moving_H_xyz": "H 0.00 0.00 0.00; O -0.93 1.09 -0.39; Zn 0.45 -1.66 0.01; Zn 1.49 0.76 -0.42; O -0.60 -0.08 2.67; O 1.19 0.91 -2.40; In -1.56 1.89 1.43; O -0.13 -2.15 -1.94; O -0.77 -2.61 1.29; Zn -0.29 2.22 -2.16; O 1.77 2.71 -0.21; In -2.85 0.69 -1.38; O -2.96 -1.53 -0.79; O 3.41 0.13 -0.58", "imaginary_wavenumber_cm⁻¹": 1036}, "end": {"hydrogen_is": "one H on metal and a hydroxyl", "hydrogen": [{"nearest_O_Å": 2.641, "its_metals": "In at 1.87 Å (4 O), Zn at 1.93 Å (4 O)", "other_H_Å": 4.972, "Bader_charge_e": -0.46}, {"nearest_O_Å": 0.978, "next_O_Å": 2.76, "between_those_O_Å": 3.18, "nearest_O's_metals": "In at 2.13 Å (6 O), In at 2.25 Å (6 O), Zn at 2.35 Å (5 O)", "other_H_Å": 4.972, "Bader_charge_e": 0.53}], "trapped_electrons": {"of_the_highest_filled_level": "Zn with 3 O has 21% (and gains 0.64 e), Zn with 3 O has 16% (and gains 0.40 e)", "closest_of_those_metals": "Zn–Zn at 2.55 Å, against 2.95 in the perfect film"}}, "end_over_the_start_eV": {"r²SCAN": 0.37, "HSE06": 0.34, "DD-PBE0": 0.35, "HISS": 0.55, "HSE06, relaxed": 0.33}, "barrier_eV": {"r²SCAN": 1.18, "HSE06": 1.28, "DD-PBE0": 1.29, "HISS": 1.51, "HSE06, relaxed": 1.27}, "barrier's_range_across_methods": {"eV": 0.33, "percent_of_their_mean": 25}, "zero-point_change_eV": -0.06, "rates": {"100 °C": {"prefactor_THz": 140.0, "log10_of_the_rate_per_second": {"r²SCAN": -1.8, "HSE06": -3.2, "DD-PBE0": -3.3, "HISS": -6.2, "HSE06, relaxed": -3.1}, "range_in_decades": 4.5, "H's_rate_over_D's": 2.6}, "250 °C": {"prefactor_THz": 70.0, "log10_of_the_rate_per_second": {"r²SCAN": 2.5, "HSE06": 1.5, "DD-PBE0": 1.4, "HISS": -0.7, "HSE06, relaxed": 1.6}, "range_in_decades": 3.2, "H's_rate_over_D's": 1.9}, "400 °C": {"prefactor_THz": 53.0, "log10_of_the_rate_per_second": {"r²SCAN": 4.9, "HSE06": 4.1, "DD-PBE0": 4.1, "HISS": 2.4, "HSE06, relaxed": 4.2}, "range_in_decades": 2.5, "H's_rate_over_D's": 1.6}}}]}], "note_on_the_runs": "A run of rough relaxations has up to four, with the time of all and the steps of the longest.", "run_times": ["rough r²SCAN relaxations of a search, in our DFT code, 8 runs (157 atoms): 210 to 432 s each on 8 vCPUs (AMD EPYC).", "rough r²SCAN bands, with their saddles and descents, in our DFT code, 25 runs (157 atoms): 86 to 2,214 s each on 8 vCPUs (AMD EPYC, Intel Xeon).", "rough r²SCAN relaxations of a search, in our DFT code, 8 runs (157 atoms): 324 to 1,278 s each on 4 vCPUs (AMD EPYC, Intel Xeon).", "r²SCAN saddle search and single point, in our DFT code, 4 runs (157 atoms): 167 to 402 s each on 8 vCPUs (AMD EPYC, Intel Xeon).", "single points in HSE06, DD-PBE0, HISS, with the search for lower states, in our DFT code, 6 runs (157 atoms): 38 to 71 s each on one H100.", "HSE06 saddle search and single point, in our DFT code, 3 runs (157 atoms): 24 to 35 s each on one H100.", "r²SCAN relaxation and single point, in our DFT code, 3 runs (157 atoms): 181 to 320 s each on 8 vCPUs (AMD EPYC, Intel Xeon).", "HSE06 relaxation and single point, in our DFT code, 3 runs (157 atoms): 21 to 33 s each on one H100.", "the whole cell's rough r²SCAN force constants, by finite differences, in our DFT code, 7 runs (157 atoms): 159 to 180 s each on one H100.", "single points in r²SCAN, HSE06, DD-PBE0, HISS, with the search for lower states, in our DFT code, 4 runs (157 atoms): 41 to 43 s each on one H100."]}